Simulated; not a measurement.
{"series": "Single impacts of Ar on bare Ru(0001), along the normal, aimed at point 2 of an evenly scattered sequence", "what_changes": "the impact's energy", "about": "These values are gathered from the members' own records, and the series may have further members that aren't given here. A pair of members is compared in the methods that have both. The methods disagree on it if two put it in opposite orders, each by more than any stated margin, and it's otherwise too close to tell if one is within that margin. Signs are counted likewise. A percentage is null where the mean size is within the margin. Agreement between methods doesn't show that they're right.", "quantities": [{"quantity": "the share of its energy that the projectile takes away, in %", "methods_and_checks": ["Each value is from one trajectory of a neutral atom into a slab at rest, by Born–Oppenheimer dynamics in VASP in the functional that is named. In r²SCAN this method passed our check against measured scattering and trapping of noble gases on Pt and W, which doesn't test damage or sputtering. The periodic cells are small, which can change what leaves and the damage. Such cells were tested against much larger ones with Ar, on a learned potential. Where either cell lost an atom off its top, both lost as many in about 70%. The counts of broken bonds differed by 28% of their mean. Bonds are judged by distance."], "members": [{"member": "25 eV", "note": "In r²SCAN: The Ar is reflected, and keeps 2.99 eV (12.0% of its energy). Nothing else leaves within 360 fs. No bond is left broken or new.", "r²SCAN": 12.0}, {"member": "50 eV", "note": "In r²SCAN: The Ar is reflected, and keeps 4.80 eV (9.6% of its energy). Nothing else leaves within 639 fs. No bond is left broken or new.", "r²SCAN": 9.6}]}, {"quantity": "the projectile's greatest depth beneath the host's highest atom, in Å", "methods_and_checks": ["Each value is from one trajectory of a neutral atom into a slab at rest, by Born–Oppenheimer dynamics in VASP in the functional that is named. In r²SCAN this method passed our check against measured scattering and trapping of noble gases on Pt and W, which doesn't test damage or sputtering."], "members": [{"member": "25 eV", "r²SCAN": -0.38}, {"member": "50 eV", "r²SCAN": 1.77}]}, {"quantity": "the greatest kinetic energy of any of the slab's atoms, in eV", "methods_and_checks": ["Each value is from one trajectory of a neutral atom into a slab at rest, by Born–Oppenheimer dynamics in VASP in the functional that is named. In r²SCAN this method passed our check against measured scattering and trapping of noble gases on Pt and W, which doesn't test damage or sputtering."], "members": [{"member": "25 eV", "r²SCAN": 4.52}, {"member": "50 eV", "r²SCAN": 5.99}]}, {"quantity": "the potential energy at the step with the greatest force on the projectile, in eV", "methods_and_checks": ["Single points in VASP on structures from one r²SCAN trajectory for each member, counted from the slab at rest and the projectile far away. All the methods share those structures, and what an impact leaves is partly chance, so their agreement doesn't make a jump between members a trend. No such energy has been checked against a measurement."], "members": [{"member": "25 eV", "r²SCAN": 16.02, "r²SCAN+rVV10": 15.78, "PBEsol": 14.98, "RPBE": 17.12}, {"member": "50 eV", "r²SCAN": 21.23, "r²SCAN+rVV10": 20.99, "PBEsol": 20.11, "RPBE": 22.39}], "agreement": {"margin": 0.2, "all methods": {"on_each_member's_sign": {"agree": 2, "disagree": 0}, "on_each_pair's_order": {"agree": 1, "disagree": 0}}, "r²SCAN+rVV10 against r²SCAN": {"on_each_member's_sign": {"agree": 2, "disagree": 0}, "on_each_pair's_order": {"agree": 1, "disagree": 0}, "mean_difference": -0.24, "mean_absolute_difference_as_percent_of_the_mean_size": 1.3, "mean_absolute_difference_in_changes_between_members_as_percent_of_their_mean_size": 0.0}, "PBEsol against r²SCAN": {"on_each_member's_sign": {"agree": 2, "disagree": 0}, "on_each_pair's_order": {"agree": 1, "disagree": 0}, "mean_difference": -1.08, "mean_absolute_difference_as_percent_of_the_mean_size": 5.8, "mean_absolute_difference_in_changes_between_members_as_percent_of_their_mean_size": 1.5}, "RPBE against r²SCAN": {"on_each_member's_sign": {"agree": 2, "disagree": 0}, "on_each_pair's_order": {"agree": 1, "disagree": 0}, "mean_difference": 1.13, "mean_absolute_difference_as_percent_of_the_mean_size": 6.1, "mean_absolute_difference_in_changes_between_members_as_percent_of_their_mean_size": 1.2}}}]}